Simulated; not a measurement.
{"material": "P31c Si₃N₄(10-10) on Pn-3m SiC₂N₄(110)", "family": "junctions of semiconductors and insulators", "design": {"substrate": "SiC2N4", "film": "Si3N4 P31c", "fit": 1}, "method": "One abrupt interface between two stoichiometric slabs in vacuum, at 0 K, with the film strained to the substrate. Indices are on the axes of each space group's standard setting. Each crystal was relaxed beforehand in r²SCAN+rVV10 in VASP. The learned potential PET-MAD ranked its faces and endings, and with D3 chose the arrangement, and but for magnetic metals and some other magnets set the film's thinning and inner displacements and each slab's far face, which DFT holds as they are. r²SCAN+rVV10 in our DFT code (PAW, 480 eV, dipole correction) relaxed up to 6 Å on each side of the interface, and the same atoms of each slab alone, for up to three pairs of endings. The values are those of the pair with the highest work of separation less the cost of its two cuts, which is the potential's less what the bare slabs gain in DFT. Band edges are those of the unstrained bulk crystals in HSE06, plus any spin–orbit shift from r²SCAN in VASP, lined up by the atoms' potentials in each slab's middle, and followed to the interface along any field there.", "check_against_measurements": {"summary": "The valence offsets were compared with published measurements on 103 pairs, whatever face was measured, and the conduction offsets on 40, many of them derived from measured gaps. They were 0.91 and 0.93 eV off (root mean square). Half of the valence offsets were within 0.38 eV, but 19 missed by over 1 eV, and the worst by 3.9 eV. Sorted afterwards, those with a face that is said to be made neutral by a partly filled plane, or with a warning of a field, did no better than predicting no change, and those with a gap of over 6 eV were about 1.2 eV off. The work and the dipole are unchecked. About a fifth of the library was added after this comparison: most of its magnets, ordered alloys and semimetals, every crystal of over 24 atoms, and those with Pr, Nd or a noble gas.", "properties": {"valence offset": {"bar": "missed, with a mean error in a change of 0.92 eV, against a bar of 0.35 and 1.76 for predicting no change", "least_change_taken_as_resolved": "0.95 eV"}, "conduction offset": {"bar": "missed, with a mean error in a change of 0.70 eV, against a bar of 0.35 and 1.42 for predicting no change", "least_change_taken_as_resolved": "0.95 eV"}}}, "warnings": ["Only those faces of Si₃N₄ that have small cells were tried, so it may have one of lower energy.", "Nothing tests how far the two crystals would react in time, or whether this interface could be grown. Other faces, endings or oxygen contents can give very different values."], "caution": "Some of these results are doubtful; see the notes after them.", "substrate": {"formula": "SiC2N4", "space_group": "Pn-3m", "lattice_lengths_A": [6.639, 6.639, 6.639], "face": "(110)", "cells_in_the_ending": 1, "outer_planes_before_relaxing": "N, C at 1.0 Å, N at 2.0 Å (the cut goes through a plane of N₂, and leaves it partly filled, with N)", "on_the_relaxed_bare_face": "each element's outermost atom lies at a depth of 0.0 Å for N, 0.2 Å for C and 1.3 Å for Si", "hse06_gap_eV": 5.56, "r2scan_rvv10_gap_without_spin_orbit_coupling_eV": 4.79, "spin_orbit_coupling_included": false, "bare_ionisation_energy_eV": 7.34, "bare_electron_affinity_eV": 1.77}, "film": {"formula": "Si3N4", "space_group": "P31c", "lattice_lengths_A": [7.744, 7.744, 5.614], "face": "(10-10)", "cells_in_the_ending": 1, "outer_planes_before_relaxing": "N₂, Si₂N at 0.5 Å, Si at 1.1 Å, Si at 1.7 Å (the cut goes through a plane of N₄, and leaves it partly filled, with N₂)", "on_the_relaxed_bare_face": "each element's outermost atom lies at a depth of 0.0 Å for N and 0.7 Å for Si", "note": "The lattice lengths are the unstrained crystal's, and the bare levels the strained film's.", "hse06_gap_eV": 6.14, "r2scan_rvv10_gap_without_spin_orbit_coupling_eV": 5.31, "spin_orbit_coupling_included": false, "bare_ionisation_energy_eV": 8.34, "bare_electron_affinity_eV": 2.2}, "fit": "3 cells of Si₃N₄(10-10) on 2 of SiC₂N₄(110), with [1-213] along [1-10], in 124.7 Å² and 364 atoms; the film is strained by −1.0% and −3.4% in the plane and +1.4% along its normal", "values": {"valence_offset_eV": -0.24, "conduction_offset_eV": 0.34, "work_of_separation_J_per_m2": 0.74, "shortest_distance_across_A": 1.72, "interface_dipole_eV": 0.76, "alignment": "straddling (type I), with the lower conduction edge in SiC₂N₄ and the higher valence edge in SiC₂N₄"}, "standard_errors": {"valence_offset_eV": 0.06, "conduction_offset_eV": 0.06, "interface_dipole_eV": 0.06}, "definitions": {"valence_offset_eV": "The film's valence edge less the substrate's.", "conduction_offset_eV": "The film's conduction edge less the substrate's.", "work_of_separation_J_per_m2": "The energy to part the interface into two relaxed slabs, with the film still strained.", "shortest_distance_across_A": "The shortest distance between an atom of the substrate and one of the film.", "interface_dipole_eV": "How far joining raises the film's levels against the substrate's, from where a common vacuum level puts them.", "standard_errors": "Rough allowances for tied endings, a field in a slab, charge in r²SCAN's bands or a semimetal's gap on the k-mesh. They aren't statistical, and leave out the method's own error."}, "search": ["the learned potential PET-MAD, with D3's dispersion, relaxed 32 placings of 2 pairs of endings, and has a work of separation of 0.77 J/m² for this one", "SiC₂N₄ ends, before relaxing and in one cell of its face, in N, C at 1.0 Å, N at 2.0 Å (the cut goes through a plane of N₂, and leaves it partly filled, with N)", "Si₃N₄ ends, before relaxing and in one cell of its face, in N₂, Si₂N at 0.5 Å, Si at 1.1 Å, Si at 1.7 Å (the cut goes through a plane of N₄, and leaves it partly filled, with N₂)"], "other_endings": ["in the same DFT with Si₃N₄ ending in Si, SiN at 0.7 Å, N₄ at 1.2 Å, Si at 1.7 Å (the cut goes through a plane of Si₂, and leaves it partly filled, with Si), which ranks 0.64 J/m² behind: valence offset +1.58 eV, conduction offset +2.16 eV, dipole +0.66 eV and work of separation 0.23 J/m², with a bare ionisation energy of 6.42 eV for Si₃N₄ and Si–N nearest across (its joined cell's furthest atom, of N, moved 3.52 Å; less sure, for a field in a slab, next to no gap in the joined cell, states deep in a bare slab's gap, a rearranged joined cell, a rearranged bare slab and an unsettled relaxation)"], "bonding": "shortest distance across 1.72 Å (Si–N, the film's atom first); contacts within 1.17 times their covalent radii and 0.7 Å of both atoms' shortest: Si–N 2.4 per nm² at 1.72–1.89 Å, N–Si 1.6 per nm² at 1.74–1.78 Å", "structure": {"cell_A": [[0.0, 9.39, 0.0], [-13.279, 0.0, 0.0], [0.0, 0.0, 53.76]], "symbols": "N C N Si Si C C N N N N N N C C N N Si Si C C N N N N N N C C N N Si Si C C N N N N N N C C N N Si Si C C N N N N N C N N C N Si Si C C N N N N N N C C N N Si Si C C N N N N N N C C N N Si Si C C N N N N N N C C N N Si Si C C N N N N N C N N N N Si Si Si Si N N N N N Si Si Si Si N N N N N Si Si Si Si N N N N N N Si Si Si Si N N N N N Si Si Si Si N N N N N Si Si Si Si N N N N N N Si Si Si Si N N N N N Si Si Si Si N N N N N Si Si Si Si N N N N N N Si Si Si Si N N N N N Si Si Si Si N N N N N Si Si Si Si N N N N N N Si Si Si Si N N N N N Si Si Si Si N N N N N Si Si Si Si N N N N N N Si Si Si Si N N N N N Si Si Si Si N N N N N Si Si Si Si N N N N N N Si Si Si Si N N N N N Si Si Si Si N N N N N Si Si Si Si N N N N N N Si Si Si Si N N N N N Si Si Si Si N N N N N Si Si Si Si N N N N N N Si Si Si Si N N N N N Si Si Si Si N N N N N Si Si Si Si N N N", "substrate_atoms": 112, "positions_from_the_learned_potential_A": [[-4.81, 4.97, 7.19], [-5.18, 5.06, 8.31], [-5.51, 5.14, 9.54], [-6.69, 5.15, 10.64], [-2.95, 0.44, 11.17], [-1.91, 7.36, 10.77], [-1.57, 2.67, 10.53], [-2.76, 8.24, 11.02], [-1.18, 6.46, 10.56], [-1.98, 1.5, 10.42], [-1.09, 3.74, 10.6], [-4.21, 1.0, 12.07], [-6.12, 5.23, 12.23], [-4.94, 0.45, 12.89], [-5.18, 4.98, 12.96], [-5.67, 0.0, 13.7], [-4.29, 4.69, 13.7], [-6.64, 0.0, 15.07], [-3.32, 4.69, 15.07], [-1.66, 2.35, 15.07], [-1.66, 7.04, 15.07], [-2.35, 3.33, 15.07], [-0.97, 1.37, 15.07], [-2.35, 6.06, 15.07], [-0.97, 8.02, 15.07], [-4.29, 4.69, 16.43], [-5.67, 0.0, 16.43], [-4.98, 4.69, 17.42], [-4.98, 0.0, 17.42], [-5.67, 4.69, 18.4], [-4.29, 0.0, 18.4], [-6.64, 4.69, 19.76], [-3.32, 0.0, 19.76], [-1.66, 7.04, 19.76], [-1.66, 2.35, 19.76], [-2.35, 8.02, 19.76], [-0.97, 6.06, 19.76], [-2.35, 1.37, 19.76], [-0.97, 3.33, 19.76], [-4.32, 0.01, 21.14], [-5.67, 4.69, 21.15], [-5.09, 0.54, 21.91], [-5.41, 4.6, 22.31], [-5.81, 1.09, 22.71], [-5.14, 4.51, 23.5], [-7.25, 1.0, 23.6], [-3.57, 4.55, 24.15], [-2.02, 2.31, 23.4], [-2.15, 6.98, 23.7], [-2.63, 3.35, 23.5], [-1.41, 1.3, 23.23], [-2.84, 6.03, 23.97], [-1.5, 7.95, 23.45], [-6.56, 0.79, 25.32], [-5.38, 0.91, 25.69], [-4.28, 0.98, 26.15], [-11.44, 4.97, 7.19], [-11.82, 5.06, 8.31], [-12.14, 5.14, 9.54], [-0.05, 5.15, 10.64], [-9.59, 0.44, 11.17], [-8.55, 7.36, 10.77], [-8.21, 2.67, 10.53], [-9.4, 8.24, 11.02], [-7.82, 6.46, 10.56], [-8.62, 1.5, 10.42], [-7.73, 3.74, 10.6], [-10.85, 1.0, 12.07], [-12.75, 5.23, 12.23], [-11.58, 0.45, 12.89], [-11.82, 4.98, 12.96], [-12.31, 0.0, 13.7], [-10.92, 4.69, 13.7], [0.0, 0.0, 15.07], [-9.96, 4.69, 15.07], [-8.3, 2.35, 15.07], [-8.3, 7.04, 15.07], [-8.99, 3.33, 15.07], [-7.61, 1.37, 15.07], [-8.99, 6.06, 15.07], [-7.61, 8.02, 15.07], [-10.92, 4.69, 16.43], [-12.31, 0.0, 16.43], [-11.62, 4.69, 17.42], [-11.62, 0.0, 17.42], [-12.31, 4.69, 18.4], [-10.92, 0.0, 18.4], [0.0, 4.69, 19.76], [-9.96, 0.0, 19.76], [-8.3, 7.04, 19.76], [-8.3, 2.35, 19.76], [-8.99, 8.02, 19.76], [-7.61, 6.06, 19.76], [-8.99, 1.37, 19.76], [-7.61, 3.33, 19.76], [-10.91, 0.01, 21.15], [-12.3, 4.69, 21.15], [-12.09, 9.25, 21.33], [-11.98, 5.14, 22.22], [-0.0, 9.11, 21.54], [-11.69, 5.58, 23.31], [-0.51, 9.28, 23.17], [-10.29, 5.73, 24.27], [-8.62, 3.5, 23.69], [-8.83, 8.11, 23.58], [-9.17, 4.57, 23.74], [-8.02, 2.47, 23.5], [-9.57, 7.23, 23.86], [-8.05, 8.98, 23.22], [-12.33, 0.05, 24.03], [-11.93, 8.9, 25.04], [-11.5, 8.39, 26.04], [-5.62, 4.63, 45.99], [-8.53, 5.3, 46.57], [-5.13, 1.72, 46.42], [-0.67, 3.32, 45.88], [-7.18, 5.18, 45.68], [-5.64, 2.89, 45.38], [-4.35, 5.08, 44.71], [-7.05, 2.21, 44.47], [-4.56, 3.47, 44.15], [-1.34, 2.87, 44.32], [-7.55, 5.24, 44.02], [-5.09, 6.33, 43.77], [-4.73, 7.98, 43.52], [-2.03, 4.11, 43.27], [-6.39, 5.64, 42.85], [-4.7, 3.22, 42.5], [-5.14, 1.6, 42.27], [-3.11, 3.63, 41.98], [-5.88, 4.33, 41.89], [-9.17, 5.24, 41.83], [-6.95, 6.81, 41.74], [-8.6, 6.79, 41.35], [-5.74, 7.53, 40.76], [-3.0, 3.66, 40.24], [-5.75, 4.7, 40.22], [-4.99, 6.22, 39.95], [-4.61, 3.53, 39.67], [-8.71, 7.03, 39.63], [-6.5, 8.6, 39.63], [-6.82, 1.97, 39.6], [-7.2, 4.66, 39.32], [-3.54, 6.27, 39.05], [-5.21, 2.09, 39.03], [-7.95, 5.97, 38.5], [-6.33, 8.36, 37.92], [-9.12, 5.25, 37.48], [-6.93, 6.82, 37.45], [-3.69, 5.91, 37.36], [-5.36, 2.09, 37.3], [-2.84, 3.2, 36.98], [-2.51, 4.85, 36.7], [-4.17, 7.2, 36.33], [-4.17, 2.51, 36.14], [-6.93, 6.42, 35.77], [-7.26, 4.77, 35.48], [-5.35, 6.78, 35.16], [-8.12, 7.47, 35.1], [-6.92, 2.12, 35.01], [-4.7, 3.68, 34.98], [-6.33, 3.66, 34.54], [-3.53, 4.4, 33.96], [-5.21, 6.79, 33.44], [-3.53, 1.57, 33.42], [-2.78, 3.09, 33.15], [-6.82, 6.66, 32.87], [-6.5, 3.9, 32.83], [-4.28, 5.47, 32.83], [-9.03, 5.1, 32.79], [-4.99, 1.53, 32.52], [-1.32, 3.14, 32.25], [-7.42, 5.22, 32.22], [-5.78, 2.82, 31.71], [-4.1, 5.22, 31.16], [-6.95, 2.12, 30.67], [-4.74, 3.7, 30.67], [-1.46, 2.73, 30.58], [-7.53, 5.08, 30.51], [-4.99, 6.31, 30.23], [-4.79, 7.98, 29.88], [-1.93, 4.05, 29.63], [-6.3, 5.54, 29.43], [-4.69, 3.25, 29.01], [-5.09, 1.64, 28.73], [-3.11, 3.63, 28.45], [-5.69, 4.39, 28.19], [-9.14, 5.41, 28.15], [-6.88, 6.83, 28.59], [-8.41, 6.99, 27.88], [-6.01, 7.46, 27.26], [-2.56, 3.68, 26.86], [-5.04, 5.02, 26.74], [-5.15, 6.51, 26.21], [-3.81, 4.15, 25.88], [-1.12, 2.97, 26.47], [-1.2, 7.76, 45.99], [-4.1, 8.43, 46.57], [-0.7, 4.85, 46.42], [-9.52, 6.45, 45.88], [-2.75, 8.31, 45.68], [-1.22, 6.02, 45.38], [-13.2, 8.21, 44.71], [-2.63, 5.34, 44.47], [-0.13, 6.6, 44.15], [-10.19, 6.0, 44.32], [-3.12, 8.37, 44.02], [-0.67, 0.07, 43.77], [-0.3, 1.72, 43.52], [-10.88, 7.24, 43.27], [-1.96, 8.77, 42.85], [-0.27, 6.35, 42.5], [-0.71, 4.73, 42.27], [-11.96, 6.76, 41.98], [-1.45, 7.46, 41.89], [-4.74, 8.37, 41.83], [-2.52, 0.55, 41.74], [-4.18, 0.53, 41.35], [-1.32, 1.28, 40.76], [-11.85, 6.79, 40.24], [-1.32, 7.83, 40.22], [-0.56, 9.35, 39.95], [-0.18, 6.66, 39.67], [-4.28, 0.77, 39.63], [-2.07, 2.34, 39.63], [-2.39, 5.1, 39.6], [-2.77, 7.79, 39.32], [-12.39, 0.01, 39.05], [-0.79, 5.22, 39.03], [-3.53, 9.1, 38.5], [-1.91, 2.1, 37.92], [-4.7, 8.38, 37.48], [-2.5, 0.56, 37.45], [-12.54, 9.04, 37.36], [-0.93, 5.22, 37.3], [-11.69, 6.33, 36.98], [-11.36, 7.98, 36.7], [-13.02, 0.94, 36.33], [-13.02, 5.64, 36.14], [-2.51, 0.16, 35.77], [-2.84, 7.9, 35.48], [-0.93, 0.52, 35.16], [-3.69, 1.22, 35.1], [-2.49, 5.25, 35.01], [-0.27, 6.81, 34.98], [-1.91, 6.79, 34.54], [-12.38, 7.53, 33.96], [-0.79, 0.53, 33.44], [-12.39, 4.7, 33.42], [-11.63, 6.22, 33.15], [-2.39, 0.4, 32.87], [-2.07, 7.03, 32.83], [-13.14, 8.6, 32.83], [-4.61, 8.23, 32.79], [-0.56, 4.66, 32.52], [-10.18, 6.27, 32.25], [-3.0, 8.35, 32.22], [-1.3, 5.97, 31.72], [-12.97, 8.31, 31.14], [-2.47, 5.21, 30.74], [-0.27, 6.78, 30.64], [-10.28, 5.95, 30.55], [-3.2, 8.37, 30.49], [-0.66, 0.04, 30.3], [-0.25, 1.64, 29.99], [-10.81, 7.23, 29.5], [-1.98, 8.82, 29.38], [-0.29, 6.4, 28.92], [-0.7, 4.73, 28.68], [-12.0, 6.79, 28.34], [-1.5, 7.53, 28.34], [-4.84, 8.44, 28.16], [-2.49, 0.72, 28.32], [-4.1, 0.55, 27.86], [-1.21, 1.24, 27.18], [-11.98, 6.81, 26.56], [-1.08, 7.85, 26.7], [-1.11, 9.38, 26.11], [-0.3, 6.51, 26.16], [-10.79, 5.72, 25.94], [-10.05, 1.5, 45.99], [-12.95, 2.17, 46.57], [-9.55, 7.98, 46.42], [-5.1, 0.19, 45.88], [-11.61, 2.05, 45.68], [-10.07, 9.15, 45.38], [-8.77, 1.95, 44.71], [-11.48, 8.47, 44.47], [-8.99, 0.34, 44.15], [-5.77, 9.13, 44.32], [-11.97, 2.11, 44.02], [-9.52, 3.2, 43.77], [-9.15, 4.85, 43.52], [-6.45, 0.98, 43.27], [-10.81, 2.52, 42.85], [-9.12, 0.09, 42.5], [-9.56, 7.86, 42.27], [-7.54, 0.5, 41.98], [-10.3, 1.2, 41.89], [-0.31, 2.11, 41.83], [-11.37, 3.68, 41.74], [-13.03, 3.66, 41.35], [-10.17, 4.4, 40.76], [-7.43, 0.53, 40.24], [-10.17, 1.57, 40.22], [-9.42, 3.09, 39.95], [-9.03, 0.4, 39.67], [-13.14, 3.9, 39.63], [-10.92, 5.47, 39.63], [-11.25, 8.23, 39.6], [-11.63, 1.53, 39.32], [-7.96, 3.14, 39.05], [-9.64, 8.35, 39.03], [-12.38, 2.84, 38.5], [-10.76, 5.23, 37.92], [-0.27, 2.12, 37.48], [-11.35, 3.69, 37.45], [-8.12, 2.78, 37.36], [-9.78, 8.35, 37.3], [-7.26, 0.07, 36.98], [-6.93, 1.72, 36.7], [-8.59, 4.07, 36.33], [-8.6, 8.77, 36.14], [-11.36, 3.29, 35.77], [-11.69, 1.64, 35.48], [-9.78, 3.65, 35.16], [-12.54, 4.34, 35.1], [-11.35, 8.38, 35.01], [-9.12, 0.55, 34.98], [-10.76, 0.54, 34.54], [-7.96, 1.28, 33.96], [-9.64, 3.66, 33.44], [-7.96, 7.83, 33.42], [-7.2, 9.35, 33.15], [-11.25, 3.53, 32.87], [-10.92, 0.77, 32.83], [-8.71, 2.34, 32.83], [-0.18, 1.97, 32.79], [-9.41, 7.79, 32.52], [-5.75, 0.01, 32.25], [-11.85, 2.09, 32.22], [-10.17, 9.1, 31.7], [-8.6, 2.16, 31.09], [-11.35, 8.38, 30.68], [-9.18, 0.61, 30.64], [-5.96, 9.04, 30.56], [-11.96, 2.12, 30.52], [-9.53, 3.27, 30.11], [-9.12, 4.91, 29.82], [-6.47, 0.93, 29.5], [-10.89, 2.62, 29.24], [-9.22, 0.27, 28.94], [-9.52, 8.01, 28.67], [-7.64, 0.62, 28.26], [-10.35, 1.35, 28.24], [-0.07, 1.87, 28.32], [-11.5, 3.81, 28.06], [-13.16, 3.49, 27.78], [-10.2, 4.55, 27.06], [-7.85, 0.11, 26.54], [-9.79, 1.81, 26.66], [-9.45, 3.33, 26.27], [-9.2, 0.58, 25.79], [-7.57, 7.84, 26.54]], "relaxed_positions_A": [[-4.81, 4.97, 7.19], [-5.18, 5.06, 8.31], [-5.51, 5.14, 9.54], [-6.69, 5.15, 10.64], [-2.95, 0.44, 11.17], [-1.91, 7.36, 10.77], [-1.57, 2.67, 10.53], [-2.76, 8.24, 11.02], [-1.18, 6.46, 10.56], [-1.98, 1.5, 10.42], [-1.09, 3.74, 10.6], [-4.21, 1.0, 12.07], [-6.12, 5.23, 12.23], [-4.94, 0.45, 12.89], [-5.18, 4.98, 12.96], [-5.67, 0.0, 13.7], [-4.29, 4.69, 13.7], [-6.64, 0.0, 15.07], [-3.32, 4.69, 15.07], [-1.66, 2.35, 15.07], [-1.66, 7.04, 15.07], [-2.35, 3.33, 15.07], [-0.97, 1.37, 15.07], [-2.35, 6.06, 15.07], [-0.97, 8.02, 15.07], [-4.29, 4.69, 16.43], [-5.67, 0.0, 16.43], [-4.98, 4.69, 17.42], [-4.98, 0.0, 17.42], [-5.67, 4.69, 18.4], [-4.29, 0.0, 18.4], [-6.64, 4.69, 19.76], [-3.32, 0.0, 19.76], [-1.66, 7.04, 19.76], [-1.66, 2.35, 19.76], [-2.35, 8.02, 19.76], [-0.97, 6.06, 19.76], [-2.35, 1.37, 19.76], [-0.97, 3.33, 19.76], [-4.32, 0.02, 21.14], [-5.69, 4.68, 21.16], [-5.08, 0.54, 21.91], [-5.39, 4.6, 22.31], [-5.81, 1.06, 22.73], [-5.08, 4.51, 23.49], [-7.25, 1.01, 23.62], [-3.53, 4.61, 24.17], [-2.04, 2.37, 23.45], [-2.12, 7.02, 23.68], [-2.51, 3.49, 23.46], [-1.6, 1.26, 23.39], [-2.87, 6.13, 24.01], [-1.41, 7.92, 23.36], [-6.58, 0.79, 25.31], [-5.39, 0.86, 25.66], [-4.29, 0.9, 26.14], [-11.44, 4.97, 7.19], [-11.82, 5.06, 8.31], [-12.14, 5.14, 9.54], [-0.05, 5.15, 10.64], [-9.59, 0.44, 11.17], [-8.55, 7.36, 10.77], [-8.21, 2.67, 10.53], [-9.4, 8.24, 11.02], [-7.82, 6.46, 10.56], [-8.62, 1.5, 10.42], [-7.73, 3.74, 10.6], [-10.85, 1.0, 12.07], [-12.75, 5.23, 12.23], [-11.58, 0.45, 12.89], [-11.82, 4.98, 12.96], [-12.31, 0.0, 13.7], [-10.92, 4.69, 13.7], [0.0, 0.0, 15.07], [-9.96, 4.69, 15.07], [-8.3, 2.35, 15.07], [-8.3, 7.04, 15.07], [-8.99, 3.33, 15.07], [-7.61, 1.37, 15.07], [-8.99, 6.06, 15.07], [-7.61, 8.02, 15.07], [-10.92, 4.69, 16.43], [-12.31, 0.0, 16.43], [-11.62, 4.69, 17.42], [-11.62, 0.0, 17.42], [-12.31, 4.69, 18.4], [-10.92, 0.0, 18.4], [0.0, 4.69, 19.76], [-9.96, 0.0, 19.76], [-8.3, 7.04, 19.76], [-8.3, 2.35, 19.76], [-8.99, 8.02, 19.76], [-7.61, 6.06, 19.76], [-8.99, 1.37, 19.76], [-7.61, 3.33, 19.76], [-10.95, -0.01, 21.11], [-12.31, 4.68, 21.14], [-12.14, 9.39, 21.31], [-11.97, 5.13, 22.21], [-0.05, 9.4, 21.55], [-11.64, 5.55, 23.3], [-0.55, 9.35, 23.2], [-10.27, 5.75, 24.28], [-8.58, 3.54, 23.7], [-8.87, 8.16, 23.57], [-9.09, 4.63, 23.77], [-8.0, 2.49, 23.51], [-9.61, 7.27, 23.88], [-8.12, 9.04, 23.18], [-12.35, 0.09, 24.04], [-11.95, 8.91, 25.04], [-11.52, 8.39, 26.04], [-5.62, 4.59, 45.99], [-8.53, 5.25, 46.57], [-5.13, 1.68, 46.42], [-0.67, 3.28, 45.89], [-7.18, 5.13, 45.69], [-5.64, 2.84, 45.39], [-4.35, 5.03, 44.72], [-7.05, 2.17, 44.48], [-4.56, 3.43, 44.16], [-1.34, 2.83, 44.32], [-7.55, 5.2, 44.02], [-5.1, 6.28, 43.77], [-4.73, 7.94, 43.52], [-2.03, 4.07, 43.28], [-6.39, 5.6, 42.86], [-4.7, 3.18, 42.51], [-5.14, 1.56, 42.28], [-3.11, 3.58, 41.98], [-5.88, 4.29, 41.89], [-9.17, 5.2, 41.84], [-6.95, 6.77, 41.74], [-8.6, 6.74, 41.35], [-5.74, 7.49, 40.76], [-3.0, 3.61, 40.24], [-5.75, 4.66, 40.22], [-4.99, 6.18, 39.95], [-4.61, 3.49, 39.67], [-8.71, 6.99, 39.64], [-6.5, 8.55, 39.63], [-6.82, 1.93, 39.6], [-7.2, 4.62, 39.32], [-3.54, 6.22, 39.05], [-5.21, 2.05, 39.03], [-7.96, 5.92, 38.51], [-6.34, 8.32, 37.93], [-9.13, 5.2, 37.48], [-6.93, 6.78, 37.46], [-3.69, 5.86, 37.37], [-5.36, 2.04, 37.3], [-2.84, 3.16, 36.99], [-2.51, 4.81, 36.7], [-4.17, 7.15, 36.33], [-4.17, 2.46, 36.14], [-6.93, 6.37, 35.77], [-7.27, 4.72, 35.49], [-5.36, 6.74, 35.17], [-8.12, 7.43, 35.11], [-6.92, 2.08, 35.01], [-4.7, 3.64, 34.99], [-6.34, 3.62, 34.55], [-3.53, 4.36, 33.96], [-5.21, 6.74, 33.44], [-3.54, 1.53, 33.42], [-2.78, 3.05, 33.15], [-6.82, 6.62, 32.87], [-6.5, 3.86, 32.84], [-4.29, 5.42, 32.83], [-9.04, 5.06, 32.8], [-4.99, 1.49, 32.52], [-1.32, 3.09, 32.25], [-7.43, 5.18, 32.23], [-5.78, 2.78, 31.7], [-4.1, 5.18, 31.16], [-6.96, 2.09, 30.66], [-4.75, 3.66, 30.65], [-1.44, 2.7, 30.58], [-7.52, 5.04, 30.51], [-4.99, 6.28, 30.23], [-4.79, 7.95, 29.88], [-1.94, 4.0, 29.63], [-6.29, 5.5, 29.43], [-4.69, 3.22, 28.99], [-5.1, 1.61, 28.71], [-3.11, 3.58, 28.44], [-5.67, 4.38, 28.18], [-9.14, 5.37, 28.15], [-6.88, 6.78, 28.57], [-8.41, 6.95, 27.87], [-6.0, 7.43, 27.25], [-2.47, 3.78, 26.89], [-5.0, 5.01, 26.74], [-5.15, 6.5, 26.18], [-3.75, 4.17, 25.88], [-1.1, 2.94, 26.47], [-1.2, 7.72, 45.99], [-4.1, 8.38, 46.57], [-0.7, 4.8, 46.42], [-9.52, 6.41, 45.89], [-2.76, 8.26, 45.69], [-1.22, 5.97, 45.39], [-13.2, 8.16, 44.72], [-2.63, 5.3, 44.48], [-0.14, 6.56, 44.16], [-10.2, 5.96, 44.32], [-3.12, 8.33, 44.02], [-0.67, 0.02, 43.77], [-0.3, 1.68, 43.52], [-10.88, 7.2, 43.28], [-1.96, 8.73, 42.86], [-0.27, 6.31, 42.51], [-0.71, 4.69, 42.28], [-11.96, 6.71, 41.98], [-1.45, 7.42, 41.89], [-4.74, 8.33, 41.84], [-2.52, 0.51, 41.74], [-4.18, 0.48, 41.35], [-1.32, 1.23, 40.76], [-11.85, 6.74, 40.24], [-1.32, 7.79, 40.22], [-0.56, 9.31, 39.95], [-0.18, 6.62, 39.67], [-4.29, 0.73, 39.64], [-2.07, 2.3, 39.63], [-2.4, 5.06, 39.6], [-2.78, 7.75, 39.32], [-12.39, -0.04, 39.05], [-0.79, 5.18, 39.03], [-3.53, 9.05, 38.51], [-1.91, 2.06, 37.93], [-4.7, 8.33, 37.48], [-2.5, 0.52, 37.46], [-12.55, 8.99, 37.37], [-0.93, 5.17, 37.3], [-11.69, 6.29, 36.99], [-11.36, 7.94, 36.7], [-13.02, 0.89, 36.33], [-13.02, 5.59, 36.14], [-2.51, 0.11, 35.77], [-2.84, 7.85, 35.49], [-0.93, 0.48, 35.17], [-3.69, 1.17, 35.11], [-2.5, 5.21, 35.01], [-0.27, 6.77, 34.99], [-1.91, 6.75, 34.55], [-12.38, 7.49, 33.96], [-0.79, 0.48, 33.44], [-12.39, 4.66, 33.42], [-11.63, 6.18, 33.15], [-2.4, 0.36, 32.87], [-2.07, 6.99, 32.84], [-13.14, 8.55, 32.83], [-4.61, 8.19, 32.8], [-0.56, 4.62, 32.52], [-10.18, 6.22, 32.25], [-3.0, 8.31, 32.23], [-1.3, 5.93, 31.71], [-12.98, 8.26, 31.14], [-2.47, 5.17, 30.73], [-0.28, 6.73, 30.62], [-10.27, 5.92, 30.54], [-3.2, 8.33, 30.49], [-0.67, -0.01, 30.29], [-0.24, 1.6, 29.98], [-10.82, 7.18, 29.49], [-1.99, 8.79, 29.37], [-0.31, 6.37, 28.9], [-0.74, 4.69, 28.61], [-12.01, 6.76, 28.33], [-1.51, 7.5, 28.33], [-4.84, 8.4, 28.16], [-2.5, 0.68, 28.3], [-4.11, 0.52, 27.86], [-1.22, 1.22, 27.17], [-11.98, 6.81, 26.56], [-1.09, 7.83, 26.69], [-1.14, 9.36, 26.1], [-0.3, 6.5, 26.14], [-10.78, 5.72, 25.94], [-10.05, 1.46, 45.99], [-12.96, 2.12, 46.57], [-9.55, 7.93, 46.42], [-5.1, 0.15, 45.89], [-11.61, 2.0, 45.69], [-10.07, 9.1, 45.39], [-8.77, 1.9, 44.72], [-11.48, 8.43, 44.48], [-8.99, 0.3, 44.16], [-5.77, 9.09, 44.32], [-11.98, 2.07, 44.02], [-9.52, 3.15, 43.77], [-9.15, 4.81, 43.52], [-6.46, 0.94, 43.28], [-10.81, 2.47, 42.86], [-9.13, 0.05, 42.51], [-9.56, 7.82, 42.28], [-7.54, 0.45, 41.98], [-10.31, 1.16, 41.89], [-0.31, 2.07, 41.84], [-11.37, 3.64, 41.74], [-13.03, 3.61, 41.35], [-10.17, 4.36, 40.76], [-7.43, 0.48, 40.24], [-10.18, 1.53, 40.22], [-9.42, 3.05, 39.95], [-9.04, 0.36, 39.67], [-13.14, 3.86, 39.64], [-10.93, 5.42, 39.63], [-11.25, 8.19, 39.6], [-11.63, 1.49, 39.32], [-7.96, 3.09, 39.05], [-9.64, 8.31, 39.03], [-12.38, 2.79, 38.51], [-10.76, 5.19, 37.93], [-0.27, 2.07, 37.48], [-11.35, 3.65, 37.46], [-8.12, 2.73, 37.37], [-9.79, 8.3, 37.3], [-7.27, 0.03, 36.99], [-6.93, 1.68, 36.7], [-8.6, 4.02, 36.33], [-8.6, 8.72, 36.14], [-11.36, 3.24, 35.77], [-11.69, 1.59, 35.49], [-9.78, 3.61, 35.17], [-12.55, 4.3, 35.11], [-11.35, 8.34, 35.01], [-9.13, 0.51, 34.99], [-10.76, 0.49, 34.55], [-7.96, 1.23, 33.96], [-9.64, 3.61, 33.44], [-7.96, 7.79, 33.42], [-7.2, 9.31, 33.15], [-11.25, 3.49, 32.87], [-10.92, 0.73, 32.84], [-8.71, 2.3, 32.83], [-0.18, 1.93, 32.8], [-9.42, 7.75, 32.52], [-5.75, -0.04, 32.25], [-11.85, 2.05, 32.23], [-10.17, 9.06, 31.69], [-8.6, 2.12, 31.09], [-11.35, 8.33, 30.68], [-9.19, 0.57, 30.63], [-5.95, 9.02, 30.56], [-11.96, 2.07, 30.52], [-9.52, 3.23, 30.11], [-9.12, 4.87, 29.82], [-6.47, 0.9, 29.49], [-10.89, 2.59, 29.25], [-9.23, 0.23, 28.94], [-9.53, 7.97, 28.66], [-7.65, 0.59, 28.26], [-10.34, 1.33, 28.23], [-0.07, 1.82, 28.32], [-11.5, 3.78, 28.06], [-13.15, 3.44, 27.76], [-10.22, 4.53, 27.06], [-7.85, 0.07, 26.53], [-9.78, 1.8, 26.66], [-9.5, 3.31, 26.23], [-9.2, 0.55, 25.8], [-7.57, 7.81, 26.53]], "largest_force_eV_per_A": 0.067}, "notes_on_the_results": {"warnings": ["The slab of SiC₂N₄ carries a field, by which its levels are put 0.40 eV higher at the interface than in its middle. The values are less sure for that.", "Alone, the slab of SiC₂N₄ has states deep in its gap, as a face that isn't fully reconstructed does. Its bare levels, the dipole and the work may therefore be far from a real surface's, and so may the line-up where the crystals hardly bond.", "Si₃N₄'s bare levels, and so the dipole, are those of its partly filled plane, and may be far from a real surface's. So may the line-up, where the crystals hardly bond.", "The joined cell has rearranged, moving an atom of N in SiC₂N₄ by 2.1 Å and an atom of N in Si₃N₄ by 1.4 Å, and another search could end elsewhere.", "Alone, the slab of SiC₂N₄ has rearranged, moving an atom of N by 3.8 Å. Its bare levels are that slab's, and the work is measured against it.", "In the joined cell, through much of the slab of SiC₂N₄, some distances between neighbours have changed by about 0.8 Å beyond any strain, so it may no longer have the structure that is named.", "Alone, the slab of Si₃N₄ has rearranged, moving an atom of N by 1.2 Å. Its bare levels are that slab's, and the work is measured against it."]}, "run_times": ["structure search with the learned potential PET-MAD and D3 (364 atoms): 2,401 s on 16 vCPUs (AMD EPYC).", "r²SCAN+rVV10 potentials and edges of a bulk crystal in our DFT code, 2 runs (14 to 28 atoms): 5 to 8 s each on 16 vCPUs (AMD EPYC).", "HSE06 band edges of a bulk crystal in our DFT code, 2 runs (14 to 28 atoms): 7 to 12 s each on 16 vCPUs (AMD EPYC).", "r²SCAN+rVV10 relaxation of a slab in our DFT code, 7 runs (112 to 364 atoms): 131 to 3,792 s each on 16 vCPUs (AMD EPYC, Intel Xeon).", "r²SCAN+rVV10 single point of a slab in our DFT code, 5 runs (112 to 364 atoms): 41 to 301 s each on 16 vCPUs (AMD EPYC)."]}